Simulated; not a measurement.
{"series": "Reactions with Si(CH3)3(N(CH3)2) in the gas: exchange of ligands, by its Si–N(CH3)2, at a precursor's F", "what_changes": "the precursor, which may be a fragment of one or the product of its earlier exchanges, and may never have been made", "about": "These values are gathered from the members' own records, and the series may have further members that aren't given here. A pair of members is compared in the methods that have both. The methods disagree on it if two put it in opposite orders, each by more than any stated margin, and it's otherwise too close to tell if one is within that margin. Signs are counted likewise. A percentage is null where the mean size is within the margin. Agreement between methods doesn't show that they're right.", "quantities": [{"quantity": "the reaction's enthalpy at 298 K, in kJ/mol", "methods_and_checks": ["Single points in def2-TZVPD in PySCF, on ωB97X-D3(BJ) structures (or in a few cases ωB97X-V's) that the learned potential OrbMol-v2 proposed, with harmonic thermal terms. Each is one reaction of free molecules in the gas, which was listed by rule, and the pair may react faster in another way. Against measurements on small molecules, ωB97M-V missed three of our five marks. Its reaction enthalpies are off by 7 kJ/mol on average (8%) in 27 cases with no transition metal, which passed, and by 20 (24%) in 14 with one, which missed. Its 16 rates of abstraction are off threefold on average, which passed. Its 12 other rates are off twentyfold, and their changes between like cases by 106%, which missed. The worst are its only two of transition metals: Ti(NMe2)4 with NH3 is ten million times too slow, for no known reason, and Fe(CO)4 with H2, which changes spin, 20,000 times too fast. Its 20 activation energies are off by 7 kJ/mol (42%), which missed. In that order CCSD(T), which lacks that Ti case, is off by 6%, 16%, elevenfold, eightfold and 21%. Four more cases have no calculated rate. Nearly all the rates are of silanes and germanes, and none is of Mo, W, Ru, Rh or Ir, nor of an exchange between centres, a silylation, an addition to an oxo or a transfer of O."], "members": [{"member": "AlF3 + Si(CH3)3(N(CH3)2) → Al(N(CH3)2)F2 + SiF(CH3)3", "note": "Its own record has doubts.", "ωB97M-V": -18.7, "PW6B95-D3(BJ)": -21.4, "PBE0-D3(BJ)": -18.4, "r²SCAN-D4": -21.8}, {"member": "GaF3 + Si(CH3)3(N(CH3)2) → Ga(N(CH3)2)F2 + SiF(CH3)3", "note": "Its own record has doubts.", "ωB97M-V": -75.1, "PW6B95-D3(BJ)": -77.7, "PBE0-D3(BJ)": -74.1, "r²SCAN-D4": -78.5}, {"member": "InF3 + Si(CH3)3(N(CH3)2) → In(N(CH3)2)F2 + SiF(CH3)3", "note": "Its own record has doubts.", "ωB97M-V": -67.6, "PW6B95-D3(BJ)": -70.8, "PBE0-D3(BJ)": -67.3, "r²SCAN-D4": -69.5}, {"member": "SiF4 + Si(CH3)3(N(CH3)2) → SiF3N(CH3)2 + SiF(CH3)3", "ωB97M-V": -33.7, "PW6B95-D3(BJ)": -35.5, "PBE0-D3(BJ)": -32.7, "r²SCAN-D4": -33.1}], "agreement": {"margin": 4.0, "all methods": {"on_each_member's_sign": {"agree": 4, "disagree": 0}, "on_each_pair's_order": {"agree": 6, "disagree": 0}}, "PW6B95-D3(BJ) against ωB97M-V": {"on_each_member's_sign": {"agree": 4, "disagree": 0}, "on_each_pair's_order": {"agree": 6, "disagree": 0}, "mean_difference": -2.58, "mean_absolute_difference_as_percent_of_the_mean_size": 5.3, "mean_absolute_difference_in_changes_between_members_as_percent_of_their_mean_size": 2.1}, "PBE0-D3(BJ) against ωB97M-V": {"on_each_member's_sign": {"agree": 4, "disagree": 0}, "on_each_pair's_order": {"agree": 6, "disagree": 0}, "mean_difference": 0.65, "mean_absolute_difference_as_percent_of_the_mean_size": 1.3, "mean_absolute_difference_in_changes_between_members_as_percent_of_their_mean_size": 1.4}, "r²SCAN-D4 against ωB97M-V": {"on_each_member's_sign": {"agree": 4, "disagree": 0}, "on_each_pair's_order": {"agree": 6, "disagree": 0}, "mean_difference": -1.95, "mean_absolute_difference_as_percent_of_the_mean_size": 4.6, "mean_absolute_difference_in_changes_between_members_as_percent_of_their_mean_size": 6.5}}}, {"quantity": "the enthalpy of the fastest path's highest saddle over the free reactants at 298 K, in kJ/mol", "methods_and_checks": ["Single points in def2-TZVPD in PySCF, on ωB97X-D3(BJ) structures (or in a few cases ωB97X-V's) that the learned potential OrbMol-v2 proposed, with harmonic thermal terms. Each is one reaction of free molecules in the gas, which was listed by rule, and the pair may react faster in another way. Against measurements on small molecules, ωB97M-V missed three of our five marks. Its reaction enthalpies are off by 7 kJ/mol on average (8%) in 27 cases with no transition metal, which passed, and by 20 (24%) in 14 with one, which missed. Its 16 rates of abstraction are off threefold on average, which passed. Its 12 other rates are off twentyfold, and their changes between like cases by 106%, which missed. The worst are its only two of transition metals: Ti(NMe2)4 with NH3 is ten million times too slow, for no known reason, and Fe(CO)4 with H2, which changes spin, 20,000 times too fast. Its 20 activation energies are off by 7 kJ/mol (42%), which missed. In that order CCSD(T), which lacks that Ti case, is off by 6%, 16%, elevenfold, eightfold and 21%. Four more cases have no calculated rate. Nearly all the rates are of silanes and germanes, and none is of Mo, W, Ru, Rh or Ir, nor of an exchange between centres, a silylation, an addition to an oxo or a transfer of O."], "members": [{"member": "AlF3 + Si(CH3)3(N(CH3)2) → Al(N(CH3)2)F2 + SiF(CH3)3", "note": "Its own record has doubts.", "ωB97M-V": -57.5, "PW6B95-D3(BJ)": -60.0, "PBE0-D3(BJ)": -53.0, "r²SCAN-D4": -60.3}, {"member": "GaF3 + Si(CH3)3(N(CH3)2) → Ga(N(CH3)2)F2 + SiF(CH3)3", "note": "Its own record has doubts.", "ωB97M-V": -76.4, "PW6B95-D3(BJ)": -74.1, "PBE0-D3(BJ)": -68.4, "r²SCAN-D4": -79.5}, {"member": "InF3 + Si(CH3)3(N(CH3)2) → In(N(CH3)2)F2 + SiF(CH3)3", "note": "Its own record has doubts.", "ωB97M-V": -66.5, "PW6B95-D3(BJ)": -64.6, "PBE0-D3(BJ)": -58.4, "r²SCAN-D4": -67.0}, {"member": "SiF4 + Si(CH3)3(N(CH3)2) → SiF3N(CH3)2 + SiF(CH3)3", "ωB97M-V": 52.0, "PW6B95-D3(BJ)": 52.7, "PBE0-D3(BJ)": 60.9, "r²SCAN-D4": 55.1}], "agreement": {"margin": 4.0, "all methods": {"on_each_member's_sign": {"agree": 4, "disagree": 0}, "on_each_pair's_order": {"agree": 6, "disagree": 0}}, "PW6B95-D3(BJ) against ωB97M-V": {"on_each_member's_sign": {"agree": 4, "disagree": 0}, "on_each_pair's_order": {"agree": 6, "disagree": 0}, "mean_difference": 0.6, "mean_absolute_difference_as_percent_of_the_mean_size": 2.9, "mean_absolute_difference_in_changes_between_members_as_percent_of_their_mean_size": 4.0}, "PBE0-D3(BJ) against ωB97M-V": {"on_each_member's_sign": {"agree": 4, "disagree": 0}, "on_each_pair's_order": {"agree": 6, "disagree": 0}, "mean_difference": 7.38, "mean_absolute_difference_as_percent_of_the_mean_size": 11.7, "mean_absolute_difference_in_changes_between_members_as_percent_of_their_mean_size": 3.4}, "r²SCAN-D4 against ωB97M-V": {"on_each_member's_sign": {"agree": 4, "disagree": 0}, "on_each_pair's_order": {"agree": 6, "disagree": 0}, "mean_difference": -0.825, "mean_absolute_difference_as_percent_of_the_mean_size": 3.8, "mean_absolute_difference_in_changes_between_members_as_percent_of_their_mean_size": 5.3}}}]}